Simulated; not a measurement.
{"series": "Covers on the 1.17 nm (110) film of Ta (bcc)", "what_changes": "the element on its upper face, at 6.5 atoms per nm²", "about": "These values are gathered from the members' own records, and the series may have further members that aren't given here. A pair of members is compared in the methods that have both. The methods disagree on it if two put it in opposite orders, each by more than any stated margin, and it's otherwise too close to tell if one is within that margin. Signs are counted likewise. A percentage is null where the mean size is within the margin. Agreement between methods doesn't show that they're right.", "quantities": [{"quantity": "the change in the ballistic conductance along [1-1-1], in % of the bare film's", "methods_and_checks": ["Plane-wave DFT in VASP, for perfect, free-standing cuts through the crystal, relaxed in r²SCAN, and scaled to each other method's lattice. The cover has one atom in every 2 repeats of the bare film, or 6.5 per nm². It's perfectly ordered, so it changes the bands but scatters nothing. Its atoms lie 3.3 Å apart, in rows that are 4.7 Å apart and run at 55° to [1-1-1] and 0° to [001]. PBEsol+SOC has spin–orbit coupling. Sizes are nominal. The ballistic conductance counts the open channels at 300 K, and isn't a resistivity. It hasn't been checked against measurements."], "members": [{"member": "Cl", "r²SCAN": -12.0, "PBEsol": -16.0, "RPBE": -13.0, "PBEsol+SOC": -16.0}, {"member": "N", "r²SCAN": -21.0, "PBEsol": -23.0, "RPBE": -21.0, "PBEsol+SOC": -24.0}, {"member": "O", "r²SCAN": -19.0, "PBEsol": -22.0, "RPBE": -19.0, "PBEsol+SOC": -24.0}], "agreement": {"margin": 3.0, "all methods": {"on_each_member's_sign": {"agree": 3, "disagree": 0}, "on_each_pair's_order": {"agree": 2, "disagree": 0, "too_close_to_tell": 1}}, "PBEsol against r²SCAN": {"on_each_member's_sign": {"agree": 3, "disagree": 0}, "on_each_pair's_order": {"agree": 2, "disagree": 0, "too_close_to_tell": 1}, "mean_difference": -3.0, "mean_absolute_difference_as_percent_of_the_mean_size": 17.3, "mean_absolute_difference_in_changes_between_members_as_percent_of_their_mean_size": 22.2}, "RPBE against r²SCAN": {"on_each_member's_sign": {"agree": 3, "disagree": 0}, "on_each_pair's_order": {"agree": 2, "disagree": 0, "too_close_to_tell": 1}, "mean_difference": -0.333, "mean_absolute_difference_as_percent_of_the_mean_size": 1.9, "mean_absolute_difference_in_changes_between_members_as_percent_of_their_mean_size": 11.1}, "PBEsol+SOC against r²SCAN": {"on_each_member's_sign": {"agree": 3, "disagree": 0}, "on_each_pair's_order": {"agree": 2, "disagree": 0, "too_close_to_tell": 1}, "mean_difference": -4.0, "mean_absolute_difference_as_percent_of_the_mean_size": 23.1, "mean_absolute_difference_in_changes_between_members_as_percent_of_their_mean_size": 22.2}}}, {"quantity": "the change in the ballistic conductance along [001], in % of the bare film's", "methods_and_checks": ["Plane-wave DFT in VASP, for perfect, free-standing cuts through the crystal, relaxed in r²SCAN, and scaled to each other method's lattice. The cover has one atom in every 2 repeats of the bare film, or 6.5 per nm². It's perfectly ordered, so it changes the bands but scatters nothing. Its atoms lie 3.3 Å apart, in rows that are 4.7 Å apart and run at 55° to [1-1-1] and 0° to [001]. PBEsol+SOC has spin–orbit coupling. Sizes are nominal. The ballistic conductance counts the open channels at 300 K, and isn't a resistivity. It hasn't been checked against measurements."], "members": [{"member": "Cl", "r²SCAN": -11.0, "PBEsol": -14.0, "RPBE": -10.0, "PBEsol+SOC": -14.0}, {"member": "N", "r²SCAN": -13.0, "PBEsol": -15.0, "RPBE": -13.0, "PBEsol+SOC": -16.0}, {"member": "O", "r²SCAN": -12.0, "PBEsol": -16.0, "RPBE": -12.0, "PBEsol+SOC": -18.0}], "agreement": {"margin": 3.0, "all methods": {"on_each_member's_sign": {"agree": 3, "disagree": 0}, "on_each_pair's_order": {"agree": 0, "disagree": 0, "too_close_to_tell": 3}}, "PBEsol against r²SCAN": {"on_each_member's_sign": {"agree": 3, "disagree": 0}, "on_each_pair's_order": {"agree": 0, "disagree": 0, "too_close_to_tell": 3}, "mean_difference": -3.0, "mean_absolute_difference_as_percent_of_the_mean_size": 25.0, "mean_absolute_difference_in_changes_between_members_as_percent_of_their_mean_size": null}, "RPBE against r²SCAN": {"on_each_member's_sign": {"agree": 3, "disagree": 0}, "on_each_pair's_order": {"agree": 0, "disagree": 0, "too_close_to_tell": 3}, "mean_difference": 0.333, "mean_absolute_difference_as_percent_of_the_mean_size": 2.8, "mean_absolute_difference_in_changes_between_members_as_percent_of_their_mean_size": null}, "PBEsol+SOC against r²SCAN": {"on_each_member's_sign": {"agree": 3, "disagree": 0}, "on_each_pair's_order": {"agree": 0, "disagree": 0, "too_close_to_tell": 3}, "mean_difference": -4.0, "mean_absolute_difference_as_percent_of_the_mean_size": 33.3, "mean_absolute_difference_in_changes_between_members_as_percent_of_their_mean_size": null}}}]}